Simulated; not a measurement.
{"property": "how strain changes a point defect's energies", "host": "zinc-blende GaAs", "formula": "GaAs", "defect": "Ga on a site of As paired with Zn on a site of Ga", "symbol": "Ga_As–Zn_Ga", "method": "Plane-wave PAW DFT, in a supercell of 256 sites with one k-point away from Γ, Gaussian smearing of 0.01 eV and no symmetry, at 0 K and without vibrations, dispersion or spin–orbit coupling. Each charge starts from its own lowest site, structure and spin, which a search of many sites, rebonded shapes and random moves had found in r²SCAN and HSE06, without strain and with an older build. Other low shapes or spins were tried again here, and any that came lower was taken. HSE06 relaxed the atoms to 0.005 eV/Å without strain, and to 0.01 at each strain of the series. DD-r²SCAN and r²SCAN each moved the atoms again, without strain. Each method has its own lattice and elastic constants, and its cutoff's middle is 390 eV in HSE06, 450 eV in DD-r²SCAN and 450 eV in r²SCAN. DD-r²SCAN is a dielectric-dependent global hybrid on r²SCAN, whose 8.6% of exact exchange is the inverse of r²SCAN's optical permittivity. G₀W₀ gives only the slope of the host's gap, on r²SCAN's orbitals and lattice and among 6×6×6 k-points, and warned that its gap or screening isn't converged. Each relaxed cell was searched for lower electronic states, with an open shell's net spin held. A strained one starts from the unstrained structure and magnetic order, so another form may come lower under strain. Dipoles come from the stress less the perfect supercell's, averaged over the defect's own symmetry. Charged formation energies have Kumagai and Oba's correction, with r²SCAN's static permittivity and its slope in the strain. Their dipoles take the band edge's own slope, in place of the program's estimated offset.", "known_error": "Against measurements, and as a share of their mean size, HSE06 missed the volumes of 12 dopants in Si, Ge, GaAs and diamond by 20% on average, the pressure shifts of 16 levels in Si, Ge, GaAs and InP by 19%, and the traceless dipoles of 6 defects in Si and diamond by 26%, with every clear sign right. Most of those levels' shifts are largely the band's own. No other host was checked, and so no oxide or nitride.", "definitions": "Strain and stress are positive in tension. The conventional cell's a lies along x and its b in the plane of x and y, and tensors are listed as xx, yy, zz, yz, xz and xy. The elastic dipole is minus the formation energy's slope in the strain, with the atoms' chemical potentials fixed. The relaxation volume is that energy's slope in the pressure, where 1 Å³ is 6.24 meV/GPa. It's the crystal's change of volume at a fixed number of sites. An atom's listed neighbours are only its nearest, and may leave out bonds that are over about a tenth longer. A charged defect's values depend on where its electrons go, and have the Fermi level tied to the valence band's top unless they name the conduction band. Where a strain splits either edge, dipoles and slopes take its mean, while the series takes the highest valence state and the lowest conduction one. Under biaxial strain the crystal is a film on the named plane with a free face, and under uniaxial stress a bar along the named direction with free sides, both by linear elasticity. Slopes are for the printed orientation under each equivalent plane or direction. The series takes at each sign the one that lowers the energy most, as if the defect could turn. Each charge is oriented and turned by itself, so the difference of two charges' printed slopes needn't be a level's.", "notes": ["At the charge +1: Another spin lay close in the search, so the spin is uncertain.", "By the search it can also take the charge -2, at which it wasn't strained."], "host_crystal": {"space_group": "F-43m", "a_b_c_Å": {"HSE06": [5.684, 5.684, 5.684], "DD-r²SCAN": [5.658, 5.658, 5.658], "r²SCAN": [5.668, 5.668, 5.668]}, "volume_per_atom_Å3": {"HSE06": 22.95, "DD-r²SCAN": 22.64, "r²SCAN": 22.76}, "bulk_modulus_GPa": {"HSE06": 72, "DD-r²SCAN": 75, "r²SCAN": 72}, "elastic_constants_in_HSE06_GPa": {"C11": 117, "C12": 50, "C44": 60}, "band_gap_eV": {"HSE06": 1.28, "DD-r²SCAN": 1.4, "r²SCAN": 0.96}, "gap_under_pressure_meV_per_GPa": {"HSE06": 117.0, "DD-r²SCAN": 113.9, "r²SCAN": 110.7, "G₀W₀": 123.9}, "dipole_to_add_per_unit_charge_for_the_conduction_band_in_HSE06_eV": [8.4, 8.4, 8.4, 0.0, 0.0, 0.0]}, "states": [{"charge": 1, "net_spin_μB": 2, "structure_in_HSE06": {"point_group_within_0.04_Å": "3m", "in_words": "One Zn has 3 As at 2.40 Å, and lies 0.42 Å from a site of Ga, which in the perfect crystal has 4 neighbours at a mean 2.46 Å. One Ga has 3 Ga at 2.55 Å, and lies 0.35 Å from a site of As, which in the perfect crystal has 4 neighbours at a mean 2.46 Å. The largest moments, in μB, are 0.45 on Ga, 0.16 on Ga, 0.16 on Ga and 0.16 on Ga.", "nearest_atoms_Å": ["Ga 0.93 0.93 -0.93", "Zn -0.93 -0.93 0.93", "As -2.11 -2.11 -0.79", "As 0.79 -2.11 2.11", "As -2.11 0.79 2.11", "Ga 2.23 2.23 0.84", "Ga 2.23 -0.84 -2.23", "Ga -0.84 2.23 -2.23"]}, "Bader_charges_and_volumes_in_HSE06": "Zn +0.54 e and 18.2 Å³; Ga +0.11 e and 26.8 Å³; the perfect host's As -0.82 e and 29.4 Å³; the perfect host's Ga +0.82 e and 16.5 Å³", "elastic_dipole_eV": {"HSE06": [4.9, 4.9, 4.9, 1.6, 1.6, -1.6], "DD-r²SCAN": [3.9, 3.9, 3.9, 1.7, 1.7, -1.7], "r²SCAN": [3.1, 3.1, 3.1, 1.7, 1.7, -1.7]}, "relaxation_volume_Å3": {"HSE06": 10.9, "DD-r²SCAN": 8.4, "r²SCAN": 6.8}, "relaxation_volume_with_the_Fermi_level_at_the_conduction_band_Å3": {"HSE06": 29.7, "DD-r²SCAN": 26.6, "r²SCAN": 24.5}, "slopes_of_the_formation_energy": {"meV_per_%_of_biaxial_strain": {"(0 0 1), (0 1 0), (1 0 0)": {"HSE06": -56, "DD-r²SCAN": -45, "r²SCAN": -35}}, "meV_per_%_of_strain_under_uniaxial_stress": {"[1 1 0], [1 0 -1], [0 1 -1]": {"HSE06": -12, "DD-r²SCAN": -5, "r²SCAN": 0}, "[1 -1 0], [0 1 1], [1 0 1]": {"HSE06": -43, "DD-r²SCAN": -39, "r²SCAN": -35}}}}, {"charge": 0, "net_spin_μB": 1, "structure_in_HSE06": {"point_group_within_0.04_Å": "m", "in_words": "One Zn has 3 As at 2.40 Å, and lies 0.41 Å from a site of Ga, which in the perfect crystal has 4 neighbours at a mean 2.46 Å. One Ga has 3 Ga at 2.43 to 2.56 Å, and lies 0.32 Å from a site of As, which in the perfect crystal has 4 neighbours at a mean 2.46 Å. The largest moments, in μB, are 0.22 on Ga and 0.18 on Ga.", "nearest_atoms_Å": ["Ga 0.95 0.91 -0.91", "Zn -0.95 -0.91 0.91", "As -2.12 -2.10 -0.81", "As 0.78 -2.09 2.09", "As -2.12 0.81 2.10", "Ga 2.08 2.23 0.78", "Ga 2.08 -0.78 -2.23", "Ga -0.82 2.23 -2.23"]}, "Bader_charges_and_volumes_in_HSE06": "Zn +0.55 e and 18.0 Å³; Ga +0.07 e and 25.7 Å³", "elastic_dipole_eV": {"HSE06": [2.7, 4.5, 4.5, 4.1, 1.2, -1.2], "DD-r²SCAN": [1.9, 3.8, 3.8, 4.4, 1.4, -1.4], "r²SCAN": [1.3, 3.2, 3.2, 4.4, 1.4, -1.4]}, "relaxation_volume_Å3": {"HSE06": 8.6, "DD-r²SCAN": 6.8, "r²SCAN": 5.8}, "slopes_of_the_formation_energy": {"meV_per_%_of_biaxial_strain": {"(0 0 1), (0 1 0)": {"HSE06": -34, "DD-r²SCAN": -25, "r²SCAN": -18}, "(1 0 0)": {"HSE06": -66, "DD-r²SCAN": -60, "r²SCAN": -53}}, "meV_per_%_of_strain_under_uniaxial_stress": {"[1 1 0], [1 0 -1]": {"HSE06": -4, "DD-r²SCAN": 2, "r²SCAN": 6}, "[1 -1 0], [1 0 1]": {"HSE06": -29, "DD-r²SCAN": -26, "r²SCAN": -24}, "[0 1 1]": {"HSE06": -75, "DD-r²SCAN": -74, "r²SCAN": -71}, "[0 1 -1]": {"HSE06": 10, "DD-r²SCAN": 15, "r²SCAN": 19}}}}, {"charge": -1, "net_spin_μB": 0, "structure_in_HSE06": {"point_group_within_0.04_Å": "3m", "in_words": "One Zn has 3 As at 2.40 Å, and lies 0.40 Å from a site of Ga, which in the perfect crystal has 4 neighbours at a mean 2.46 Å. One Ga has 3 Ga at 2.40 Å, and lies 0.29 Å from a site of As, which in the perfect crystal has 4 neighbours at a mean 2.46 Å.", "nearest_atoms_Å": ["Zn -0.91 0.91 -0.91", "Ga 0.91 -0.91 0.91", "Ga 2.13 -2.12 -0.76", "As -2.09 -0.81 -2.09", "As -2.09 2.09 0.81", "As 0.81 2.09 -2.09", "Ga -0.76 -2.12 2.13", "Ga 2.13 0.76 2.13"]}, "Bader_charges_and_volumes_in_HSE06": "Zn +0.56 e and 17.7 Å³; Ga +0.07 e and 24.3 Å³", "elastic_dipole_eV": {"HSE06": [3.5, 3.5, 3.5, 3.0, -3.0, 3.0], "DD-r²SCAN": [3.0, 3.0, 3.0, 3.2, -3.2, 3.2], "r²SCAN": [2.5, 2.5, 2.5, 3.2, -3.2, 3.2]}, "relaxation_volume_Å3": {"HSE06": 7.8, "DD-r²SCAN": 6.4, "r²SCAN": 5.6}, "relaxation_volume_with_the_Fermi_level_at_the_conduction_band_Å3": {"HSE06": -11.0, "DD-r²SCAN": -11.8, "r²SCAN": -12.1}, "slopes_of_the_formation_energy": {"meV_per_%_of_biaxial_strain": {"(0 0 1), (0 1 0), (1 0 0)": {"HSE06": -40, "DD-r²SCAN": -34, "r²SCAN": -29}}, "meV_per_%_of_strain_under_uniaxial_stress": {"[1 1 0], [1 0 -1], [0 1 1]": {"HSE06": -50, "DD-r²SCAN": -49, "r²SCAN": -47}, "[1 -1 0], [0 1 -1], [1 0 1]": {"HSE06": 11, "DD-r²SCAN": 15, "r²SCAN": 19}}}}], "levels": [{"transition": "(+1/0)", "notes": ["In r²SCAN it lies outside the gap."], "above_the_valence_band_eV": {"HSE06": 0.1, "DD-r²SCAN": 0.08, "r²SCAN": -0.04}, "growth_of_its_distance_from_the_valence_band_meV_per_GPa": {"HSE06": -14, "DD-r²SCAN": -10, "r²SCAN": -6}, "growth_of_its_distance_from_the_conduction_band_meV_per_GPa": {"HSE06": 131, "DD-r²SCAN": 124, "r²SCAN": 117}}, {"transition": "(0/-1)", "above_the_valence_band_eV": {"HSE06": 0.34, "DD-r²SCAN": 0.33, "r²SCAN": 0.19}, "growth_of_its_distance_from_the_valence_band_meV_per_GPa": {"HSE06": -5, "DD-r²SCAN": -3, "r²SCAN": -1}, "growth_of_its_distance_from_the_conduction_band_meV_per_GPa": {"HSE06": 122, "DD-r²SCAN": 116, "r²SCAN": 112}}], "agreement_of_the_methods": "Each of the defect's volumes and slopes has 3 methods. Of the 20 that aren't close to zero, they differ on the sign of 1 (the uniaxial slope for the charge +1 on [1 1 0]), and their range is a median 28% of the largest size. They agree on the order of the charges' volumes.", "series_in_HSE06": {"hydrostatic_pressure": {"volume_change_%": [-1.5, 0.0, 1.5], "pressure_GPa": [1.12, 0.0, -1.04], "band_gap_eV": [1.413, 1.285, 1.158], "charge_+1": {"change_in_formation_energy_meV": [69, 0, -74], "the_same_at_the_conduction_band_meV": [197, 0, -201], "mean_distance_from_Zn_to_its_3_nearest_As_Å": [2.386, 2.396, 2.407], "mean_distance_from_Ga_to_its_3_nearest_Ga_Å": [2.538, 2.553, 2.568]}, "charge_0": {"change_in_formation_energy_meV": [56, 0, -60], "mean_distance_from_Zn_to_its_3_nearest_As_Å": [2.387, 2.398, 2.408], "mean_distance_from_Ga_to_its_3_nearest_Ga_Å": [2.461, 2.474, 2.485]}, "charge_-1": {"change_in_formation_energy_meV": [51, 0, -56], "mean_distance_from_Zn_to_its_3_nearest_As_Å": [2.39, 2.401, 2.411], "mean_distance_from_Ga_to_its_3_nearest_Ga_Å": [2.389, 2.399, 2.408]}, "(+1/0)_above_the_valence_band_eV": [0.083, 0.096, 0.11], "(0/-1)_above_the_valence_band_eV": [0.333, 0.338, 0.341]}, "biaxial_strain_on_(0 0 1)_unless_another_is_named": {"strain_%": [-2.0, -1.0, 0.0, 1.0, 2.0], "stress_GPa": [-2.67, -1.29, 0.0, 1.2, 2.32], "volume_change_per_unit_strain": 1.15, "band_gap_eV": [1.392, 1.342, 1.285, 1.114, 0.947], "rise_of_the_valence_top_beyond_its_mean_slope_meV": [82, 39, 0, 72, 141], "what_spin–orbit_coupling_would_add_to_that_rise_meV": [1, 1, 0, -29, -48], "charge_+1": {"change_in_formation_energy_meV": [142, 82, 0, 6, -10], "the_same_at_the_conduction_band_meV": [249, 139, 0, -164, -348], "mean_distance_from_Zn_to_its_3_nearest_As_Å": [2.382, 2.389, 2.396, 2.405, 2.413], "mean_distance_from_Ga_to_its_3_nearest_Ga_Å": [2.529, 2.541, 2.553, 2.564, 2.576]}, "charge_0": {"plane": ["(0 0 1)", "(0 0 1)", null, "(1 0 0)", "(1 0 0)"], "change_in_formation_energy_meV": [-19, 11, 0, -72, -155], "mean_distance_from_Zn_to_its_3_nearest_As_Å": [2.384, 2.39, 2.398, 2.406, 2.414], "mean_distance_from_Ga_to_its_3_nearest_Ga_Å": [2.452, 2.461, 2.474, 2.483, 2.492]}, "charge_-1": {"change_in_formation_energy_meV": [-45, -8, 0, -121, -253], "mean_distance_from_Zn_to_its_3_nearest_As_Å": [2.387, 2.393, 2.401, 2.409, 2.418], "mean_distance_from_Ga_to_its_3_nearest_Ga_Å": [2.385, 2.392, 2.399, 2.406, 2.414]}, "(+1/0)_above_the_valence_band_eV": [-0.065, 0.025, 0.096, 0.017, -0.049], "notes": ["At -2% and +2%, (+1/0) lies in the valence band, so the charge +1 isn't stable in the gap there, though the supercell holds it."], "(0/-1)_above_the_valence_band_eV": [0.311, 0.319, 0.338, 0.289, 0.24]}, "uniaxial_stress_along_[1 1 0]_unless_another_is_named": {"strain_%": [-1.0, 0.0, 1.0], "stress_GPa": [-1.25, 0.0, 1.19], "volume_change_per_unit_strain": 0.56, "band_gap_eV": [1.27, 1.285, 1.2], "rise_of_the_valence_top_beyond_its_mean_slope_meV": [59, 0, 34], "what_spin–orbit_coupling_would_add_to_that_rise_meV": [-24, 0, -7], "charge_+1": {"direction": ["[1 1 0]", null, "[1 -1 0]"], "change_in_formation_energy_meV": [62, 0, -11], "the_same_at_the_conduction_band_meV": [47, 0, -96], "mean_distance_from_Zn_to_its_3_nearest_As_Å": [2.395, 2.396, 2.403], "mean_distance_from_Ga_to_its_3_nearest_Ga_Å": [2.552, 2.553, 2.563]}, "charge_0": {"direction": ["[0 1 -1]", null, "[0 1 1]"], "change_in_formation_energy_meV": [-18, 0, -73], "mean_distance_from_Zn_to_its_3_nearest_As_Å": [2.396, 2.398, 2.404], "mean_distance_from_Ga_to_its_3_nearest_Ga_Å": [2.471, 2.474, 2.48]}, "charge_-1": {"direction": ["[1 -1 0]", null, "[1 1 0]"], "change_in_formation_energy_meV": [-80, 0, -84], "mean_distance_from_Zn_to_its_3_nearest_As_Å": [2.399, 2.401, 2.407], "mean_distance_from_Ga_to_its_3_nearest_Ga_Å": [2.398, 2.399, 2.405]}, "(+1/0)_above_the_valence_band_eV": [0.015, 0.096, 0.034], "(0/-1)_above_the_valence_band_eV": [0.276, 0.338, 0.327]}}, "run_times": ["r²SCAN relaxation and search for lower states of the perfect supercell, in the DFT code (256 atoms): 281 s on 32 vCPUs (AMD EPYC).", "r²SCAN relaxation, in the DFT code (256 atoms): 520 s on 32 vCPUs (AMD EPYC 9755).", "r²SCAN relaxation, in the DFT code (256 atoms): 445 s on 16 vCPUs (Intel Xeon 6975P-C).", "HSE06 relaxation and search for lower states of the perfect supercell, in the DFT code (256 atoms): 90 s on one H200.", "HSE06 relaxation, in the DFT code, 2 runs (256 atoms): 32 to 43 s each on one H100.", "HSE06 relaxation and search for lower states, in the DFT code, 3 runs (256 atoms): 90 to 174 s each on one H100.", "HSE06 relaxations and searches for lower states under strain of the perfect supercell, in the DFT code, 7 runs (256 atoms): 166 to 311 s each on one H200.", "HSE06 relaxations and searches for lower states under strain, in the DFT code, 3 runs (256 atoms): 736 to 824 s each on one H100.", "DD-r²SCAN relaxation and search for lower states of the perfect supercell, in the DFT code (256 atoms): 122 s on one H200.", "DD-r²SCAN relaxation and search for lower states, in the DFT code, 3 runs (256 atoms): 130 to 143 s each on one H100.", "r²SCAN relaxation and search for lower states, in the DFT code, 3 runs (256 atoms): 553 to 1,291 s each on 32 vCPUs (AMD EPYC 9755, Intel Xeon 6975P-C)."]}